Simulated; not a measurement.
{"formula": "TiRuB", "space_group": "Pbam", "property": "orbital make-up of the electronic states", "method": {"name": "r²SCAN, with Löwdin's projections of the states", "program": "our DFT code", "known_error": "In our tests on 61 crystals, our DFT code and VASP agreed within 0.05 eV on a centre and 1 point on a share nine times in ten, but another choice of orbitals often changes a share by 10 to 60% of itself, and typically moves a centre by 0.1 eV, or by 0.3 for an early metal's d and 0.7 for a metal's p."}, "notes": ["Our DFT code projects the states on free atoms' orbitals, made orthogonal by Löwdin's method, and our own script averages over energy, so counts and shares are approximate.", "A shell's centre is the mean energy of the middle 80% of its filled states, over all its element's atoms, and its marks are the means around their 10% and 90% points. Its count includes its share of the bonds, so a formally empty shell has one too.", "Energies are from the Fermi level, and states are counted down to −12 eV, or −17 for Ti 3d and B 2p. A shell may have gaps between its marks, so its centre is a mean and needn't be a level. Weight in a distant band can pull a mark far out, and the centre too.", "Densities of states are of both spins, and are converged to about 5%, except beside narrow peaks and in dips. Those at the Fermi level are averaged over about 0.1 eV, so beside a steep edge they take in its tail.", "The rest of the states lies in shells that aren't named, such as most elements' outer s, or in no orbital, as between the atoms. Most metals' empty p shells aren't projected on, so their neighbours' counts and shares take in part of that weight."], "structure": {"cell": {"a": 8.807, "b": 15.309, "c": 3.054}, "sites": [["Ti", "4g", 0.012, 0.0976, 0], ["Ti", "4g", 0.181, 0.7076, 0], ["Ti", "4g", 0.1914, 0.4928, 0], ["Ru", "4h", 0.0224, 0.5957, 0.5], ["Ru", "4h", 0.0696, 0.231, 0.5], ["Ru", "4h", 0.2181, 0.8604, 0.5], ["B", "4g", 0.108, 0.3318, 0], ["B", "4h", 0.1034, 0.9967, 0.5], ["B", "4h", 0.2131, 0.0996, 0.5]], "relaxed_in": "r²SCAN", "starting_structure": "a guess, made by putting other elements into another crystal's structure, and relaxing or resizing it with learned potentials"}, "values": {"filled_shells": {"Ti 3d": {"electrons_per_atom": 2.8, "centre_eV": -2.39, "lower_mark_eV": -5.7, "upper_mark_eV": -0.6}, "Ru 4d": {"electrons_per_atom": 7.2, "centre_eV": -2.89, "lower_mark_eV": -5.4, "upper_mark_eV": -1.0}, "B 2p": {"electrons_per_atom": 2.6, "centre_eV": -3.85, "lower_mark_eV": -6.8, "upper_mark_eV": -1.1}}, "states_at_the_fermi_level_per_eV_per_atom": 0.28, "mean_states_per_eV_per_atom_in_ranges_from_the_fermi_level": {"−1.5 to 0 eV": 0.68, "−0.3 to 0 eV": 0.3, "0 to 0.3 eV": 0.3, "0 to 1.5 eV": 0.4}, "shares_at_the_fermi_level_percent": {"Ti 3d": 47, "Ru 4d": 33, "B 2p": 14, "the rest": 6}, "states_at_the_fermi_level_per_eV_per_atom_of_its_element": {"Ti 3d": 0.4, "Ru 4d": 0.28, "B 2p": 0.12}}, "ground_state": {"method": "r²SCAN", "program": "our DFT code", "energy_above_hull_meV_per_atom": 9, "magnetic_order": "none"}, "notes_on_the_results": {"notes": ["Within 1.5 eV of the Fermi level the density of states, per eV and atom and averaged over about 0.1 eV, is highest (1.00) at −1.10 eV. Within 1.5 eV of the Fermi level it is lowest (0.090) at +0.60 eV."]}, "run_times": {"this_property": ["Our DFT code, r²SCAN single point with density of states (36 atoms, 144 k-points, 840-point k-mesh for the density of states): 5.1 min on 16 vCPUs (Intel Xeon)."]}}